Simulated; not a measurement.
{"material": "Pm-3m Ti₃AlC(100) on F-43m InSb(100)", "family": "metals on semiconductors and insulators", "design": {"substrate": "InSb", "film": "Ti3AlC", "fit": 1}, "method": "One abrupt interface between two stoichiometric slabs in vacuum, at 0 K, with the film strained to the substrate. Indices are on the axes of each space group's standard setting. Each crystal was relaxed beforehand in r²SCAN+rVV10 in VASP. The learned potential PET-MAD ranked its faces and endings, and with D3 chose the arrangement, and but for magnetic metals and some other magnets set the film's thinning and inner displacements and each slab's far face, which DFT holds as they are. r²SCAN+rVV10 in our DFT code (PAW, 480 eV, dipole correction) relaxed up to 6 Å on each side of the interface, and the same atoms of each slab alone, for up to three pairs of endings. The values are those of the pair with the highest work of separation less the cost of its two cuts, which is the potential's less what the bare slabs gain in DFT. Band edges are those of the unstrained bulk crystals in HSE06, plus any spin–orbit shift from r²SCAN in VASP, lined up by the atoms' potentials in each slab's middle, and followed to the interface along any field there.", "check_against_measurements": {"summary": "The barriers were compared with published measurements on 249 pairs, whatever face was measured and with a pair's two barriers related by its measured gap, and were 0.45 eV off for electrons and 0.53 for holes (root mean square), with the largest misses on wide gaps. Their differences between two substrates under one metal beat predicting none, though for electrons only narrowly without the gaps of over 5 eV, but those between two metals on one substrate didn't: they were 0.44 eV off against 0.38, though 70% of those measured at 0.2 eV or more had the right sign. The works were compared with those of 62 pairs, mostly from liquid drops on ceramics or glass and then raised by 28% (the median by which the solid metals' calculated surface energies exceed their liquids' measured surface tensions), and were 0.76 J/m² too high on average, most of all on nitrides, SiC and diamond, and their differences were worse than predicting none (1.04 against 0.54 J/m²). The dipole is unchecked. Where two metals' barriers were calculated to differ by 0.65 eV or more, the measured difference was typically a third of that, so a ranking of metals is the calculation's, and may not hold in real contacts. The 25 electron barriers that were calculated at 0.6 eV or less, with 1.5 eV or more for holes, were 0.5 eV too low on average. About a fifth of the library was added after this comparison: most of its magnets, ordered alloys and semimetals, every crystal of over 24 atoms, and those with Pr, Nd or a noble gas. Eleven electron barriers with those metals, seven of them Cr's, were then 0.77 eV off, or 0.43 without Cr on BN, which was 2.2 eV too low. Three more were stopped unfinished.", "properties": {"electron barrier": {"bar": "missed, with an error in a change of substrate of 0.63 eV, against a bar of 0.40 and 1.31 for predicting no change", "least_change_taken_as_resolved": "0.65 eV"}, "hole barrier": {"bar": "missed, with an error in a change of substrate of 0.80 eV, against a bar of 0.40 and 1.71 for predicting no change", "least_change_taken_as_resolved": "0.8 eV"}}, "failed": {"a barrier's change between two metals on one substrate": "an error of 0.44 eV, against a bar of 0.40 and 0.38 for predicting no change", "work of separation": "an error in a change of 1.04 J/m², against a bar of 0.45 and 0.54 for predicting no change"}}, "known_limit": "Against measurements of liquid metals on crystals with a gap, this method's works of separation did worse than predicting no change. They are those of ideal, clean faces, and can be many times the measured ones, above all on diamond, SiC and nitrides. Our DFT code often warns that a k-mesh, which is shifted off Γ, lacks the crystal's symmetry. For 107 bulk crystals with that warning, the HSE06 gaps were within 0.1 eV of VASP's. Its effect on the slabs is untested.", "warnings": ["Nothing tests how far the two crystals would react in time, or whether this interface could be grown. Other faces, endings or oxygen contents can give very different values."], "caution": "Some of these results are doubtful; see the notes after them.", "substrate": {"formula": "InSb", "space_group": "F-43m", "lattice_lengths_A": [6.528, 6.528, 6.528], "face": "(100)", "cells_in_the_ending": 2, "outer_planes_before_relaxing": "In, Sb₂ at 1.6 Å", "on_the_relaxed_bare_face": "each element's outermost atom lies at a depth of 0.0 Å for In and 0.1 Å for Sb", "hse06_gap_eV": 0.09, "r2scan_rvv10_gap_without_spin_orbit_coupling_eV": 0.09, "spin_orbit_coupling_included": true, "bare_ionisation_energy_eV": 4.38, "bare_electron_affinity_eV": 4.29}, "film": {"formula": "Ti3AlC", "space_group": "Pm-3m", "lattice_lengths_A": [4.163, 4.163, 4.163], "face": "(100)", "cells_in_the_ending": 1, "outer_planes_before_relaxing": "Ti₂C, TiAl at 2.1 Å", "on_the_relaxed_bare_face": "each element's outermost atom lies at a depth of 0.0 Å for C, 0.3 Å for Ti and 2.3 Å for Al", "note": "The lattice lengths are the unstrained crystal's, and the bare levels the strained film's.", "bare_work_function_eV": 4.41}, "fit": "5 cells of Ti₃AlC(100) on 4 of InSb(100), with [02-1] along [01-1], in 85.2 Å² and 131 atoms; the film is strained by −0.8% and −0.8% in the plane and +0.7% along its normal", "values": {"electron_barrier_eV": -0.15, "hole_barrier_eV": 0.24, "work_of_separation_J_per_m2": 2.04, "shortest_distance_across_A": 2.76, "interface_dipole_eV": 0.28}, "standard_errors": {"electron_barrier_eV": 0.2, "hole_barrier_eV": 0.2, "interface_dipole_eV": 0.2}, "definitions": {"electron_barrier_eV": "The substrate's conduction edge less the Fermi level.", "hole_barrier_eV": "The Fermi level less the substrate's valence edge.", "work_of_separation_J_per_m2": "The energy to part the interface into two relaxed slabs, with the film still strained.", "shortest_distance_across_A": "The shortest distance between an atom of the substrate and one of the film.", "interface_dipole_eV": "How far joining raises the film's levels against the substrate's, from where a common vacuum level puts them.", "standard_errors": "Rough allowances for tied endings, a field in a slab, charge in r²SCAN's bands or a semimetal's gap on the k-mesh. They aren't statistical, and leave out the method's own error."}, "search": ["the learned potential PET-MAD, with D3's dispersion, relaxed 32 placings of 4 pairs of endings, and has a work of separation of 2.12 J/m² for this one", "InSb(100) is made neutral by a partly filled outer plane, and ends, before relaxing and in 2 cells of its face, in In, Sb₂ at 1.6 Å", "Ti₃AlC ends, before relaxing and in one cell of its face, in Ti₂C, TiAl at 2.1 Å"], "other_endings": ["in the same DFT with Ti₃AlC ending in TiAl, Ti₂C at 2.1 Å, which ranks 0.38 J/m² behind: electron barrier 0.04 eV, hole barrier 0.05 eV, dipole −0.48 eV and work of separation 1.65 J/m², with a bare work function of 3.85 eV for Ti₃AlC and Ti–Sb nearest across (its joined cell's furthest atom, of Sb, moved 2.34 Å; less sure, for charge in r²SCAN's own bands, a rearranged joined cell and a rearranged bare slab)", "in the same DFT with InSb ending in Sb, In₂ at 1.6 Å, which ranks 0.49 J/m² behind: electron barrier 0.11 eV, hole barrier −0.03 eV, dipole +0.10 eV and work of separation 1.83 J/m², with a bare ionisation energy of 4.28 eV for InSb and C–Sb nearest across (its joined cell's furthest atom, of Sb, moved 1.18 Å; less sure, for a field in a slab, a negative barrier, states deep in a bare slab's gap and a rearranged bare slab)"], "bonding": "shortest distance across 2.76 Å (Ti–Sb, the film's atom first); contacts within 1.17 times their covalent radii and 0.7 Å of both atoms' shortest: Ti–Sb 18.8 per nm² at 2.76–2.85 Å, Ti–In 4.7 per nm² at 2.81–2.97 Å", "structure": {"cell_A": [[0.0, 9.231, 0.0], [-9.231, 0.0, 0.0], [0.0, 0.0, 46.08]], "symbols": "In Sb Sb In In Sb Sb In In Sb Sb In In Sb Sb In In Sb Sb In In Sb Sb In In Sb Sb In In Sb Sb In In Sb Sb In In Sb Sb In In Sb Sb In In Sb Sb In In Sb Sb In In Sb Sb In Ti Al Ti Ti C Ti Al Ti Ti C Ti Al Ti Ti C Ti Al Ti Ti C Ti Al Ti Ti C Ti Al Ti Ti C Ti Al Ti Ti C Ti Al Ti Ti C Ti Al Ti Ti C Ti Al Ti Ti C Ti Al Ti Ti C Ti Al Ti Ti C Ti Al Ti Ti C Ti Al Ti Ti C Ti Al Ti Ti C", "substrate_atoms": 56, "positions_from_the_learned_potential_A": [[-2.29, 6.9, 6.72], [-0.36, 2.31, 6.7], [-8.83, 6.92, 6.7], [-9.23, 9.23, 8.39], [-9.23, 4.61, 8.39], [-6.92, 4.6, 10.05], [-2.3, 4.63, 10.05], [-2.31, 6.92, 11.66], [-2.31, 2.31, 11.66], [-9.23, 2.31, 13.3], [-9.23, 6.92, 13.3], [-0.0, 0.0, 14.93], [0.0, 4.62, 14.93], [-6.92, 4.62, 16.56], [-2.31, 4.62, 16.56], [-6.92, 2.31, 18.19], [-2.31, 2.31, 18.19], [-0.0, 2.31, 19.82], [0.0, 6.92, 19.82], [-0.0, 0.0, 21.46], [0.0, 4.62, 21.46], [-6.95, 4.86, 23.1], [-2.32, 4.27, 23.08], [-7.11, 2.58, 24.72], [-8.2, 7.14, 24.39], [-7.18, 7.79, 26.99], [-1.39, 5.8, 27.09], [-8.99, 2.23, 26.81], [-6.9, 2.29, 6.72], [-4.98, 6.92, 6.7], [-4.21, 2.31, 6.7], [-4.61, 4.61, 8.39], [-4.61, 9.23, 8.39], [-2.3, 9.22, 10.05], [-6.92, 0.01, 10.05], [-6.92, 2.31, 11.66], [-6.92, 6.92, 11.66], [-4.62, 6.92, 13.3], [-4.62, 2.31, 13.3], [-4.62, 4.62, 14.93], [-4.62, 0.0, 14.93], [-2.31, 0.0, 16.56], [-6.92, 0.0, 16.56], [-2.31, 6.92, 18.19], [-6.92, 6.92, 18.19], [-4.62, 6.92, 19.82], [-4.62, 2.31, 19.82], [-4.62, 4.62, 21.46], [-4.62, 0.0, 21.46], [-2.29, 9.14, 23.04], [-6.91, 0.17, 23.14], [-1.99, 6.69, 24.42], [-1.86, 2.02, 24.87], [-5.24, 3.91, 26.87], [-3.38, 0.48, 26.96], [-4.35, 6.81, 26.3], [-4.3, 6.82, 39.38], [-7.07, 7.74, 39.31], [-5.22, 8.66, 37.35], [-6.15, 5.89, 37.35], [-4.3, 6.81, 37.36], [-4.3, 6.81, 35.27], [-7.07, 7.74, 35.26], [-5.23, 8.65, 33.2], [-6.15, 5.89, 33.21], [-4.3, 6.81, 33.17], [-4.32, 6.81, 31.1], [-7.06, 7.74, 31.09], [-5.23, 8.69, 28.84], [-6.16, 5.85, 28.82], [-4.31, 6.81, 28.99], [-0.61, 8.66, 39.38], [-3.38, 0.35, 39.31], [-1.53, 1.28, 37.35], [-2.46, 7.73, 37.35], [-0.61, 8.66, 37.36], [-0.61, 8.66, 35.27], [-3.38, 0.35, 35.26], [-1.54, 1.27, 33.21], [-2.46, 7.73, 33.2], [-0.61, 8.66, 33.2], [-0.62, 8.66, 31.15], [-3.39, 0.34, 31.09], [-1.53, 1.28, 28.97], [-2.44, 7.74, 28.88], [-0.61, 8.67, 29.06], [-2.46, 3.12, 39.38], [-5.22, 4.05, 39.31], [-3.38, 4.97, 37.35], [-4.3, 2.2, 37.35], [-2.46, 3.12, 37.36], [-2.45, 3.12, 35.27], [-5.23, 4.04, 35.26], [-3.38, 4.97, 33.2], [-4.3, 2.19, 33.21], [-2.46, 3.12, 33.2], [-2.49, 3.11, 31.15], [-5.23, 4.05, 31.08], [-3.4, 4.94, 28.86], [-4.31, 2.21, 28.92], [-2.46, 3.11, 29.07], [-7.99, 4.97, 39.38], [-1.53, 5.89, 39.31], [-8.91, 6.82, 37.35], [-0.61, 4.04, 37.35], [-8.0, 4.97, 37.36], [-7.99, 4.97, 35.27], [-1.53, 5.89, 35.26], [-8.91, 6.82, 33.2], [-0.61, 4.04, 33.19], [-7.99, 4.97, 33.2], [-7.95, 4.98, 31.15], [-1.55, 5.89, 31.09], [-8.89, 6.82, 28.99], [-0.61, 4.02, 29.05], [-7.99, 4.95, 29.07], [-6.15, 1.28, 39.38], [-8.92, 2.2, 39.31], [-7.07, 3.12, 37.35], [-8.0, 0.35, 37.35], [-6.15, 1.27, 37.36], [-6.15, 1.27, 35.27], [-8.92, 2.2, 35.26], [-7.06, 3.13, 33.21], [-8.0, 0.36, 33.2], [-6.15, 1.27, 33.19], [-6.13, 1.27, 31.14], [-8.92, 2.2, 31.12], [-7.09, 3.12, 28.91], [-8.0, 0.36, 28.97], [-6.17, 1.28, 29.06]], "relaxed_positions_A": [[-2.29, 6.9, 6.72], [-0.36, 2.31, 6.7], [-8.83, 6.92, 6.7], [-9.23, 9.23, 8.39], [-9.23, 4.61, 8.39], [-6.92, 4.6, 10.05], [-2.3, 4.63, 10.05], [-2.31, 6.92, 11.66], [-2.31, 2.31, 11.66], [-9.23, 2.31, 13.3], [-9.23, 6.92, 13.3], [0.0, 0.0, 14.93], [0.0, 4.62, 14.93], [-6.92, 4.62, 16.56], [-2.31, 4.62, 16.56], [-6.92, 2.31, 18.19], [-2.31, 2.31, 18.19], [0.0, 2.31, 19.82], [0.0, 6.92, 19.82], [0.0, 0.0, 21.46], [0.0, 4.62, 21.46], [-6.91, 4.74, 23.09], [-2.32, 4.39, 23.12], [-7.12, 2.59, 24.93], [-7.76, 7.15, 24.31], [-7.24, 7.71, 27.04], [-1.54, 5.86, 27.05], [-9.04, 2.16, 26.88], [-6.9, 2.29, 6.72], [-4.98, 6.92, 6.7], [-4.21, 2.31, 6.7], [-4.61, 4.61, 8.39], [-4.61, 9.23, 8.39], [-2.3, 9.22, 10.05], [-6.92, 0.01, 10.05], [-6.92, 2.31, 11.66], [-6.92, 6.92, 11.66], [-4.62, 6.92, 13.3], [-4.62, 2.31, 13.3], [-4.62, 4.62, 14.93], [-4.62, 0.0, 14.93], [-2.31, 0.0, 16.56], [-6.92, 0.0, 16.56], [-2.31, 6.92, 18.19], [-6.92, 6.92, 18.19], [-4.62, 6.92, 19.82], [-4.62, 2.31, 19.82], [-4.62, 4.62, 21.46], [-4.62, 0.0, 21.46], [-2.31, 9.14, 23.12], [-6.88, 0.3, 23.11], [-1.31, 6.75, 24.31], [-1.7, 2.11, 24.82], [-5.28, 4.0, 26.94], [-3.47, 0.36, 27.01], [-4.47, 6.83, 25.62], [-4.37, 6.8, 39.41], [-7.14, 7.72, 39.34], [-5.29, 8.64, 37.38], [-6.22, 5.87, 37.38], [-4.38, 6.8, 37.38], [-4.37, 6.8, 35.3], [-7.14, 7.72, 35.29], [-5.3, 8.64, 33.22], [-6.22, 5.87, 33.22], [-4.37, 6.8, 33.21], [-4.37, 6.81, 31.14], [-7.14, 7.73, 31.12], [-5.34, 8.63, 28.86], [-6.23, 5.85, 28.89], [-4.38, 6.79, 29.07], [-0.68, 8.64, 39.41], [-3.45, 0.34, 39.34], [-1.6, 1.26, 37.38], [-2.53, 7.72, 37.38], [-0.68, 8.64, 37.38], [-0.68, 8.64, 35.3], [-3.45, 0.33, 35.29], [-1.61, 1.26, 33.23], [-2.53, 7.72, 33.23], [-0.68, 8.64, 33.22], [-0.72, 8.66, 31.15], [-3.46, 0.33, 31.14], [-1.58, 1.27, 28.88], [-2.53, 7.72, 28.88], [-0.69, 8.65, 29.09], [-2.53, 3.11, 39.41], [-5.3, 4.03, 39.34], [-3.45, 4.95, 37.38], [-4.38, 2.18, 37.38], [-2.53, 3.1, 37.38], [-2.53, 3.1, 35.3], [-5.3, 4.03, 35.29], [-3.45, 4.95, 33.22], [-4.37, 2.18, 33.23], [-2.53, 3.11, 33.21], [-2.56, 3.08, 31.13], [-5.3, 4.03, 31.12], [-3.45, 4.95, 28.87], [-4.39, 2.2, 28.86], [-2.53, 3.11, 29.06], [-8.07, 4.95, 39.41], [-1.6, 5.88, 39.34], [-8.99, 6.8, 37.38], [-0.68, 4.02, 37.38], [-8.07, 4.95, 37.38], [-8.06, 4.95, 35.3], [-1.61, 5.87, 35.29], [-8.99, 6.8, 33.2], [-0.68, 4.02, 33.2], [-8.07, 4.95, 33.22], [-8.04, 4.94, 31.15], [-1.62, 5.87, 31.12], [-8.99, 6.8, 28.98], [-0.7, 4.06, 28.98], [-8.08, 4.94, 29.08], [-6.22, 1.26, 39.41], [-8.99, 2.18, 39.34], [-7.14, 3.11, 37.38], [-8.07, 0.33, 37.38], [-6.22, 1.26, 37.38], [-6.22, 1.26, 35.3], [-8.99, 2.18, 35.29], [-7.14, 3.1, 33.22], [-8.07, 0.34, 33.2], [-6.22, 1.26, 33.21], [-6.19, 1.27, 31.13], [-8.99, 2.18, 31.11], [-7.18, 3.09, 28.87], [-8.07, 0.31, 28.96], [-6.24, 1.25, 29.05]], "largest_force_eV_per_A": 0.074}, "notes_on_the_results": {"warnings": ["InSb's bare levels, and so the dipole, are those of its partly filled plane, and may be far from a real surface's. So may the line-up, where the crystals hardly bond.", "r²SCAN inverts InSb's bands, at least with spin–orbit coupling, so its shifts are those of its p and s levels at Γ, which were told apart once beforehand. Its edges are less sure for that.", "The Fermi level has reached r²SCAN's own conduction band, whose carriers hold it back, so the barriers are less sure. The edges are read just behind the relaxed atoms.", "A negative barrier's size isn't reliable, since the edges were corrected after the charge had settled, and the k-mesh misses the band's extremum. It means that there is little or no barrier, and that the other is about the gap.", "The joined cell has rearranged, moving an atom of Sb in InSb by 4.4 Å, and another search could end elsewhere.", "The crystals have begun to react or mix, and the values include that. These atoms have lost at least half of their shortest bonds to their own crystal, and are bonded to the other: 1 In of InSb (from Sb to Ti).", "Alone, the slab of InSb has rearranged, moving an atom of In by 1.4 Å. Its bare levels are that slab's, and the work is measured against it."]}, "run_times": ["structure search with the learned potential PET-MAD and D3 (131 atoms): 280 s on 16 vCPUs (AMD EPYC).", "r²SCAN+rVV10 potentials and edges of a bulk crystal in our DFT code (2 atoms): 5 s on 16 vCPUs (AMD EPYC).", "HSE06 band edges of a bulk crystal in our DFT code (2 atoms): 6 s on 16 vCPUs (AMD EPYC).", "r²SCAN+rVV10 relaxation of a slab in our DFT code, 7 runs (56 to 131 atoms): 46 to 592 s each on 16 vCPUs (Intel Xeon).", "r²SCAN+rVV10 single point of a slab in our DFT code, 7 runs (56 to 131 atoms): 27 to 464 s each on 16 vCPUs (Intel Xeon)."]}